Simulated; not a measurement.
{"formula": "Sr2LaRuO6", "space_group": "C2/m", "property": "orbital make-up of the electronic states", "method": {"name": "r²SCAN, with Löwdin's projections of the states", "program": "our DFT code", "known_error": "In our tests on 61 crystals, our DFT code and VASP agreed within 0.05 eV on a centre and 1 point on a share nine times in ten, but another choice of orbitals often changes a share by 10 to 60% of itself, and typically moves a centre by 0.1 eV, or by 0.3 for an early metal's d and 0.7 for a metal's p."}, "notes": ["Our DFT code projects the states on free atoms' orbitals, made orthogonal by Löwdin's method, and our own script averages over energy, so counts and shares are approximate.", "A shell's centre is the mean energy of the middle 80% of its filled states, over all its element's atoms, and its marks are the means around their 10% and 90% points. Its count includes its share of the bonds, so a formally empty shell has one too.", "What a shell has below the lowest energy that is counted, as in the 2s bands of N, O and F, is left out, so its count can be short.", "Energies are from the valence-band top, and states are counted down to −12 eV. A shell may have gaps between its marks, so its centre is a mean and needn't be a level. Weight in a distant band can pull a mark far out, and the centre too.", "The shares of the highest filled and the lowest empty state are means over any states that are degenerate with them. Those within 0.3 eV can differ, since a flatter band nearby can outweigh that state.", "The rest of the states lies in shells that aren't named, such as most elements' outer s, or in no orbital, as between the atoms. Most metals' empty p shells aren't projected on, so their neighbours' counts and shares take in part of that weight.", "The empty d shell of Sr is projected on for the shares, and not for the counts.", "The d shells of Sr and La are wide enough to take in part of the neighbours' states, so their weight in the filled states can be too high.", "The f shell of La is empty in the free atom, so its count is mixed in from other states, and its weight in the filled states depends much on the projection.", "The remaining notes are on the crystal's structure and ground state.", "r²SCAN can choose the wrong magnetic order, or give one to a crystal that really has none."], "caution": "The crystal's structure or ground state is in some doubt; see the notes after the results.", "structure": {"cell": {"a": 10.075, "b": 5.885, "c": 5.99, "beta": 123.88}, "sites": [["Sr", "4i", 0.2434, 0, 0.7245], ["La", "2a", 0, 0, 0], ["Ru", "2d", 0, 0.5, 0.5], ["O", "4i", 0.2786, 0, 0.1803], ["O", "8j", 0.0572, 0.2672, 0.3345]], "relaxed_in": "r²SCAN", "starting_structure": "a guess, made by putting other elements into a structure that a learned potential had relaxed, and scaling its cell"}, "values": {"filled_shells": {"La 5d": {"electrons_per_atom": 1.3, "centre_eV": -2.9, "lower_mark_eV": -5.2, "upper_mark_eV": -1.2}, "La 4f": {"electrons_per_atom": 0.3, "centre_eV": -1.88, "lower_mark_eV": -4.0, "upper_mark_eV": -0.6}, "Ru 4d": {"electrons_per_atom": 5.5, "centre_eV": -4.05, "lower_mark_eV": -5.4, "upper_mark_eV": -0.3}, "O 2p": {"electrons_per_atom": 5.0, "centre_eV": -2.36, "lower_mark_eV": -4.7, "upper_mark_eV": -0.9}}, "shares_within_0.3_eV_of_the_valence_band_top_percent": {"O 2p": 54, "Ru 4d": 38, "Sr 4d": 3, "La 5d": 1, "La 4f": 1, "the rest": 3}, "shares_within_0.3_eV_of_the_conduction_band_bottom_percent": {"Ru 4d": 66, "O 2p": 21, "La 5d": 8, "Sr 4d": 3, "La 4f": 1, "the rest": 2}, "shares_of_the_highest_filled_state_percent": {"O 2p": 54, "Ru 4d": 39, "Sr 4d": 3, "La 5d": 1, "the rest": 3}, "shares_of_the_lowest_empty_state_percent": {"Ru 4d": 68, "O 2p": 16, "La 5d": 12, "Sr 4d": 3, "the rest": 2}}, "ground_state": {"method": "r²SCAN", "program": "our DFT code", "energy_above_hull_meV_per_atom": 36, "magnetic_order": "antiferromagnetic"}, "notes_on_the_results": {"notes": ["The remaining notes are on the crystal's structure and ground state.", "Another structure of this formula, one built by analogy with a form of Sr₂GdRuO₆, in space group P2_1/c, lies 11 meV per atom below the crystal.", "Without a U, the gap in r²SCAN of a compound with moments on an open d shell can be several times too narrow.", "The ground state leaves out spin–orbit coupling, which is strong on Ru, and can change or remove the moments, and with them the order and any gap."]}, "run_times": {"this_property": ["Our DFT code, r²SCAN single point with density of states, 2 runs (20 atoms, 60 k-points, 630-point k-mesh for the density of states, spin-polarised): 2.0 min each on 16 vCPUs (AMD EPYC).", "Of these, the runs added for the analysis of the shells (methods run: r²SCAN) used 31 vCPU-minutes.", "Of these, the runs added for the analysis of the band edges (methods run: r²SCAN) used 33 vCPU-minutes.", "A calculation may also rest on runs that weren't added for it."]}}